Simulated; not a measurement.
{"property": "segregation of a dopant, solute or vacancy to a planar fault", "host": "Ru", "host_structure": "hcp", "fault": "coherent twin boundary on (1 0 -1 1)", "guest": "Zn on a site of Ru", "series": ["Guests on sites of Ru at the coherent twin boundary on (1 0 -1 1) in hcp Ru"], "definition": "A segregation energy is that of the cell with the guest at a site, less that with it at the reference, 8.4 Å from the fault's middle. A negative one means that the fault binds the guest. The crystal is mirrored across the boundary.", "method": "r²SCAN, with plane waves and PAW, in a fixed periodic cell of 252 sites, in which the faults lie 19 Å apart and the guest 9.7 Å from its images. The learned potential PET-MAD, which knows no charge, relaxed 15 starts, with the guest or its neighbours pushed off each site. r²SCAN relaxed every atom, from each ideal site, keeping each start's symmetry. The plane waves faded out smoothly about a cutoff of 450 eV, with Gaussian smearing of 0.2 eV, and energies are taken to zero width. It was relaxed on 4×3×1 k-points, and its energy is on 7×6×1 (generalised). The DFT code's search for lower electronic states ran on each final structure, on the coarser mesh, and included magnetic ones. PBEsol and RPBE repeated the main sites as single points on r²SCAN's structures, at 360 and 360 eV. The structures were scaled by 0.996 for PBEsol and 1.011 for RPBE, which brings the pure host to that functional's own volume. There is no spin–orbit coupling, and no vibration or temperature. Neighbours are listed out to 3.22 Å, or to 1.22 times the nearest one's distance if that is more.", "known_errors": "These segregation energies haven't been checked against measurements. Wider or longer cells, or denser k-meshes, moved the energies of ten substitutional solutes in nonmagnetic elemental metals by 0.005 eV (5%) on average, and at most by 0.02. Larger cells weren't tried in compounds. A search with three times the starts and no symmetry changed one of 13 cases drawn at random, none of them an interstitial, by over 0.01 eV. That was Ni in TiN, by 0.06, which can leave its site in several directions. A metal's expansion is an estimate, corrected by the finer mesh's stress and a guessed stiffness, and can differ by 0.05 Å from its relaxed structure's.", "segregation_energy_on_the_tighter_site_in_the_fault's_middle_plane_eV": {"r2SCAN": -0.398, "PBEsol": -0.419, "RPBE": -0.347}, "agreement": "The methods agree on the sign. They span 0.072, or 19% of their mean size.", "sites": [{"height_ang": 0.0, "segregation_energy_eV": {"r2SCAN": -0.398, "PBEsol": -0.419, "RPBE": -0.347}, "r2SCAN": {"without_the_guest": {"neighbours_ang": "2 Ru at 2.526, 4 Ru at 2.610, 2 Ru at 2.617, 1 Ru at 2.623, 2 Ru at 2.704", "bader_charge_e": 0.0}, "neighbours_ang": "2 Ru at 2.556, 5 Ru at 2.627, 2 Ru at 2.663, 2 Ru at 2.696", "move_off_the_site_ang": 0.04, "bader_charge_e": 0.27, "segregation_on_the_coarser_mesh_eV": -0.418}}, {"height_ang": 0.0, "segregation_energy_eV": {"r2SCAN": 0.019, "PBEsol": 0.02, "RPBE": -0.009}, "r2SCAN": {"without_the_guest": {"neighbours_ang": "2 Ru at 2.617, 1 Ru at 2.623, 2 Ru at 2.704, 4 Ru at 2.726, 4 Ru at 2.886", "bader_charge_e": 0.0}, "neighbours_ang": "2 Ru at 2.621, 1 Ru at 2.629, 2 Ru at 2.725, 4 Ru at 2.768, 4 Ru at 2.907", "move_off_the_site_ang": 0.0, "bader_charge_e": 0.35, "segregation_on_the_coarser_mesh_eV": -0.009}}, {"height_ang": -1.89, "segregation_energy_eV": {"r2SCAN": -0.097}, "r2SCAN": {"without_the_guest": {"neighbours_ang": "3 Ru at 2.609, 1 Ru at 2.675, 2 Ru at 2.685, 2 Ru at 2.704, 2 Ru at 2.716, 2 Ru at 2.726", "bader_charge_e": -0.01}, "neighbours_ang": "1 Ru at 2.594, 2 Ru at 2.629, 2 Ru at 2.687, 1 Ru at 2.700, 2 Ru at 2.723, 2 Ru at 2.748, 2 Ru at 2.775", "move_off_the_site_ang": 0.06, "bader_charge_e": 0.31, "segregation_on_the_coarser_mesh_eV": -0.115}}, {"height_ang": -8.07, "segregation_energy_eV": {"r2SCAN": 0.007}, "r2SCAN": {"without_the_guest": {"neighbours_ang": "6 Ru at 2.642, 6 Ru at 2.705", "bader_charge_e": 0.0}, "neighbours_ang": "5 Ru at 2.669, 1 Ru at 2.674, 4 Ru at 2.721, 2 Ru at 2.725", "move_off_the_site_ang": 0.0, "bader_charge_e": 0.31, "segregation_on_the_coarser_mesh_eV": 0.003}}, {"height_ang": -8.41, "role": "the reference", "stands_at_eV": 0.0, "r2SCAN": {"without_the_guest": {"neighbours_ang": "6 Ru at 2.643, 4 Ru at 2.702, 2 Ru at 2.705", "bader_charge_e": 0.0}, "neighbours_ang": "4 Ru at 2.669, 2 Ru at 2.675, 4 Ru at 2.718, 2 Ru at 2.725", "move_off_the_site_ang": 0.0, "bader_charge_e": 0.32}}], "relaxation_volume_at_the_reference_from_the_cell's_pressure_r2SCAN_ang3": 0.3, "clean_fault_r2SCAN": {"energy_mJ_per_m2": 589, "expansion_along_the_normal_ang": 0.06, "volume_for_each_site_ang3": 13.55}, "perfect_crystal_r2SCAN": {"space_group": "P6_3/mmc (194)", "unstrained_cell_to_which_the_indices_refer": {"a_ang": 2.704, "b_ang": 2.704, "c_ang": 4.263, "alpha": 90.0, "beta": 90.0, "gamma": 120.0}, "bulk_modulus_at_fixed_shape_and_sites_GPa": 338}, "structures_r2SCAN": {"about": "The atoms are those nearest the guest, in Å from it, with z along the fault's normal.", "cell_ang": [[0.0, -9.727, 0.0], [9.465, 4.864, 0.0], [0.0, 0.0, 37.078]], "at_a_height_of_0.0_ang": ["Zn 0.000 0.000 0.000", "Ru 0.000 -1.166 -2.274", "Ru 0.000 -1.166 2.274", "Ru 0.000 2.626 0.000", "Ru 1.376 1.156 -1.916", "Ru 1.376 1.156 1.916", "Ru -1.376 1.156 -1.916", "Ru -1.376 1.156 1.916", "Ru 1.322 -2.311 0.000", "Ru -1.322 -2.311 0.000", "Ru 2.695 -0.050 0.000", "Ru -2.695 -0.050 0.000", "Ru 2.698 -1.137 -2.277", "Ru 2.698 -1.137 2.277", "Ru -2.698 -1.137 -2.277", "Ru -2.698 -1.137 2.277", "Ru -2.706 2.570 0.000", "Ru 2.706 2.570 0.000", "Ru 0.000 -3.705 -1.869", "Ru 0.000 -3.705 1.869", "Ru 1.350 -0.017 -4.294", "Ru 1.350 -0.017 4.294", "Ru -1.350 -0.017 -4.294", "Ru -1.350 -0.017 4.294", "Ru 0.000 2.239 -3.967", "Ru 0.000 2.239 3.967", "Ru -1.350 3.730 -2.271", "Ru -1.350 3.730 2.271", "Ru 1.350 3.730 -2.271", "Ru 1.350 3.730 2.271"], "at_the_reference": ["Zn 0.000 0.000 0.000", "Ru 1.350 2.274 0.357", "Ru -1.350 -1.519 -1.730", "Ru 1.350 -1.519 -1.730", "Ru -1.350 2.274 0.357", "Ru 0.000 -2.654 0.321", "Ru 0.000 1.152 2.414", "Ru -1.363 -1.124 2.063", "Ru 1.363 -1.124 2.063", "Ru 2.720 0.000 0.004", "Ru -2.720 0.000 0.004", "Ru 1.357 1.134 -2.073", "Ru -1.357 1.134 -2.073", "Ru -2.704 -2.613 0.343", "Ru 2.704 -2.613 0.343", "Ru 0.000 -0.369 -3.759", "Ru 2.701 1.119 2.392", "Ru -2.701 1.119 2.392", "Ru 0.000 3.368 -1.714", "Ru 0.000 -3.729 -2.050", "Ru 0.000 3.735 2.044", "Ru 1.351 -0.004 4.441", "Ru -1.351 -0.004 4.441", "Ru -1.352 -3.744 2.394", "Ru 1.352 -3.744 2.394", "Ru -2.706 -0.367 -3.765", "Ru 2.706 -0.367 -3.765", "Ru 4.057 2.250 0.342", "Ru -4.058 -1.491 -1.716", "Ru -4.057 2.250 0.342"]}, "run_times": ["r²SCAN relaxation of the perfect crystal, in the DFT code (2 atoms): 19 s on 8 vCPUs (AMD EPYC).", "a search of a boundary's structures on the learned potential PET-MAD (36 atoms): 39 s on 16 vCPUs (Intel Xeon).", "r²SCAN relaxation of a fault, with single points of it and of the perfect crystal, in the DFT code (36 atoms): 875 s on 16 vCPUs (AMD EPYC).", "a search of a guest's sites and forms on the learned potential PET-MAD (252 atoms): 63 s on 16 vCPUs (Intel Xeon).", "r²SCAN runs of the wide cell without a guest, in the DFT code, 2 runs (252 atoms): 1,160 to 3,319 s each on 16 vCPUs (Intel Xeon).", "r²SCAN relaxation and single point of a guest at one site, in the DFT code, 5 runs (252 atoms): 2,031 to 8,617 s each on 32 vCPUs (AMD EPYC, AMD EPYC 9755, Intel Xeon).", "PBEsol search for the perfect crystal's volume, in the DFT code (2 atoms): 7 s on 8 vCPUs (AMD EPYC).", "PBEsol single points on r²SCAN's structures, in the DFT code, 3 runs (252 atoms): 1,844 to 3,215 s each on 32 vCPUs (AMD EPYC 9755).", "RPBE search for the perfect crystal's volume, in the DFT code (2 atoms): 9 s on 8 vCPUs (AMD EPYC).", "RPBE single points on r²SCAN's structures, in the DFT code, 3 runs (252 atoms): 1,676 to 2,290 s each on 32 vCPUs (AMD EPYC 9755)."]}